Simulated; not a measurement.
{"formula": "Ra2GdNbO6", "space_group": "Fm-3m", "property": "refractive index and optical absorption", "method": {"name": "r²SCAN by independent particles, moved to HSE06's gap, without excitons, local fields, phonons or spin–orbit coupling", "program": "dft", "known_error": "We have no test on magnets, and in our tests on 54 other crystals with direct gaps over 1.2 eV, it missed the refractive index measured below the gap by 3% on average."}, "notes": ["In a magnet one shift for all transitions is crude, and those within an ion's own shell, which colour many such crystals, are missing. r²SCAN misplaces the f levels of Gd, so the transitions from or to them are unreliable.", "Spin–orbit coupling, which is left out, narrows the band gap by an estimated 0.06 eV, and may move the onsets by as much.", "The onsets share the error of HSE06's gap. In our tests on 35 oxides of early transition metals to which it gave over 4 eV, HSE06's gap was always wider than the measured one, mostly an edge of absorption, by 1.0 eV on average.", "Coordinates of k are in the reciprocal axes of the conventional cell.", "The remaining notes are on the crystal's structure and ground state.", "Nearly all the compounds of Ra from which the hull is built are copies of like elements' compounds, so a missing competing phase is likelier than usual.", "In a wide-gap oxide of Ti, V, Nb, Ta, Mo or W, the gap in r²SCAN is typically 0 to 15% below the measured edge of absorption, by our tests.", "r²SCAN can choose the wrong magnetic order, or give one to a crystal that really has none."], "caution": "The crystal's structure or ground state is in some doubt; see the notes after the results.", "values": {"refractive_index_at_long_wavelengths": 2.08, "electronic_permittivity": 4.34, "refractive_index_at_589_nm": 2.13, "abbe_number": 31, "onset_of_direct_absorption_at_1_per_μm_eV": 4.44, "onset_above_band_gap_eV": 0.03, "onset_of_direct_absorption_at_10_per_μm_eV": 5.02, "direct_absorption_at_589_nm_per_μm": 0, "efficiency_of_an_ideal_solar_cell_0.5_μm_thick_by_direct_absorption_percent": 0.0}, "structure": {"cell": {"a": 8.597}, "sites": [["Ra", "8c", 0.25, 0.25, 0.25], ["Gd", "4a", 0, 0, 0], ["Nb", "4b", 0.5, 0.5, 0.5], ["O", "24e", 0.2667, 0, 0]], "relaxed_in": "r²SCAN", "starting_structure": "a guess, made by putting other elements into another crystal's structure, with its cell estimated from like compounds, by learned potentials and a fit to DFT's volumes"}, "ground_state": {"method": "r²SCAN", "program": "dft", "energy_above_hull_meV_per_atom": 0, "magnetic_order": "ferromagnetic", "kind_of_order_is_decided_in_this_method": false}, "notes_on_the_results": {"notes": ["Every transition is moved up by 1.01 eV, which makes the least direct gap 4.43 eV, as in HSE06. The band gap in HSE06 is 4.41 eV, and without phonons nothing is absorbed between the two.", "The transition across r²SCAN's least direct gap, at a point near k = (0.13, 0, 0), is weak: its Kane energy 2|p|²/m is 0.66 eV, as a mean over polarisations. That is summed over the 2 transitions within about 0.03 eV of the lowest. The first transition at that point whose mean Kane energy is 1 eV or more lies 0.94 eV higher.", "Up to 11 eV, the mean ε₂, smoothed by 0.1 eV, has peaks of 7.0 at 6.2 eV and 5.8 at 8.9 eV.", "The remaining notes are on the crystal's structure and ground state.", "The crystal's relaxation began in space group C2/m with 10 atoms in the primitive cell, and ended within 0.03 Å of the higher symmetry of space group Fm-3m.", "The magnetic order is undecided, since the lowest states are too close to rank with confidence.", "The gap depends on the order: in r²SCAN and on the same k-points, another state, with opposed spins and no net moment, has a gap that is 0.11 eV wider."]}, "run_times": {"this_property": ["HSE06 single point with band energies (10 atoms, 3×3×3 k-mesh, bands at 9 k-points, spin-polarised): 20 s on 16 vCPUs (Intel Xeon).", "r²SCAN single point with independent-particle optics, 2 runs (10 atoms, 6×6×6 k-mesh, spin-polarised): 42 s (1 k-point for the optics, 45 empty bands) and 9.6 min (61 empty bands, k·p interpolation between the k-points) on 16 vCPUs.", "Together these used 2.8 vCPU-hours."]}}